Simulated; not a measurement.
{"series": "Crystals of Cl and Sc", "what_changes": "the composition, and with it the structure", "about": "These values are gathered from the members' own records, and the series may have further members that aren't given here. A pair of members is compared in the methods that have both. The methods disagree on it if two put it in opposite orders, each by more than any stated margin, and it's otherwise too close to tell if one is within that margin. Signs are counted likewise. A percentage is null where the mean size is within the margin. Agreement between methods doesn't show that they're right.", "quantities": [{"quantity": "the static energy of formation from the elements, in eV an atom", "methods_and_checks": ["Plane-wave PAW DFT, with no Hubbard U or spin–orbit coupling. rev-vdW-DF2 made the structures, and the other functionals are single points on those. Each energy had a search for lower electronic states, and is extrapolated to no smearing. optB88-vdW is close kin to rev-vdW-DF2, so their agreement shows little, and RPBE has no dispersion, which leaves layered and molecular crystals strained or unbound. Cl is counted from the free molecule. This sort of solid hasn't been checked against measurements here."], "members": [{"member": "ScCl3 in R-3 (148)", "rev-vdW-DF2": -2.319, "r²SCAN+rVV10": -2.514, "optB88-vdW": -2.408, "RPBE": -2.067}, {"member": "Sc7Cl12 in R-3 (148)", "rev-vdW-DF2": -1.97, "r²SCAN+rVV10": -2.158, "optB88-vdW": -2.053, "RPBE": -1.676}, {"member": "Sc5Cl8 in C2/m (12)", "rev-vdW-DF2": -1.962, "r²SCAN+rVV10": -2.131, "optB88-vdW": -2.043, "RPBE": -1.707}, {"member": "Sc7Cl10 in C2/m (12)", "rev-vdW-DF2": -1.878, "r²SCAN+rVV10": -2.043, "optB88-vdW": -1.955, "RPBE": -1.636}, {"member": "ScCl in R-3m (166)", "rev-vdW-DF2": -1.574, "r²SCAN+rVV10": -1.744, "optB88-vdW": -1.637, "RPBE": -1.368}], "agreement": {"margin": 0.01, "all methods": {"on_each_member's_sign": {"agree": 5, "disagree": 0}, "on_each_pair's_order": {"agree": 9, "disagree": 1}}, "r²SCAN+rVV10 against rev-vdW-DF2": {"on_each_member's_sign": {"agree": 5, "disagree": 0}, "on_each_pair's_order": {"agree": 9, "disagree": 0, "too_close_to_tell": 1}, "mean_difference": -0.177, "mean_absolute_difference_as_percent_of_the_mean_size": 9.1, "mean_absolute_difference_in_changes_between_members_as_percent_of_their_mean_size": 5.0}, "optB88-vdW against rev-vdW-DF2": {"on_each_member's_sign": {"agree": 5, "disagree": 0}, "on_each_pair's_order": {"agree": 9, "disagree": 0, "too_close_to_tell": 1}, "mean_difference": -0.0786, "mean_absolute_difference_as_percent_of_the_mean_size": 4.1, "mean_absolute_difference_in_changes_between_members_as_percent_of_their_mean_size": 3.7}, "RPBE against rev-vdW-DF2": {"on_each_member's_sign": {"agree": 5, "disagree": 0}, "on_each_pair's_order": {"agree": 9, "disagree": 0, "too_close_to_tell": 1}, "mean_difference": 0.25, "mean_absolute_difference_as_percent_of_the_mean_size": 12.9, "mean_absolute_difference_in_changes_between_members_as_percent_of_their_mean_size": 11.9}}}]}